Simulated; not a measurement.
{"material": "Cmcm Pd₃S(001) on P6₃mc AlN(11-20)", "family": "metals on semiconductors and insulators", "design": {"substrate": "AlN", "film": "Pd3S", "fit": 1}, "method": "One abrupt interface between two stoichiometric slabs in vacuum, at 0 K, with the film strained to the substrate. Indices are on the axes of each space group's standard setting. Each crystal was relaxed beforehand in r²SCAN+rVV10 in VASP. The learned potential PET-MAD ranked its faces and endings, and with D3 chose the arrangement, and but for magnetic metals and some other magnets set the film's thinning and inner displacements and each slab's far face, which DFT holds as they are. r²SCAN+rVV10 in our DFT code (PAW, 480 eV, dipole correction) relaxed up to 6 Å on each side of the interface, and the same atoms of each slab alone, for up to three pairs of endings. The values are those of the pair with the highest work of separation less the cost of its two cuts, which is the potential's less what the bare slabs gain in DFT. That pair's bare film is then compared, by its shape, with a table, made once beforehand, of the substrates that this library's calculations relaxed for the same cut of its face. Here the most like of them lies clearly above the lowest in a cell that tiles this one, of those with no more paired anions. So the film is also started from that lowest slab, strained to fit, and relaxed and run in the same way as the search's. It ends 0.07 J/m² lower, so the work of separation, the film's bare levels and the dipole are that film's. Band edges are those of the unstrained bulk crystals in HSE06, plus any spin–orbit shift, lined up by the atoms' potentials in each slab's middle, and followed to the interface along any field there.", "check_against_measurements": {"summary": "The barriers were compared with published measurements on 249 pairs, whatever face was measured and with a pair's two barriers related by its measured gap, and were 0.45 eV off for electrons and 0.53 for holes (root mean square), with the largest misses on wide gaps. Their differences between two substrates under one metal beat predicting none, though for electrons only narrowly without the gaps of over 5 eV, but those between two metals on one substrate didn't: they were 0.44 eV off against 0.38, though 70% of those measured at 0.2 eV or more had the right sign. The works were compared with those of 62 pairs, mostly from liquid drops on ceramics or glass and then raised by 28% (the median by which the solid metals' calculated surface energies exceed their liquids' measured surface tensions), and were 0.76 J/m² too high on average, most of all on nitrides, SiC and diamond, and their differences were worse than predicting none (1.04 against 0.54 J/m²). The dipole is unchecked. Where two metals' barriers were calculated to differ by 0.65 eV or more, the measured difference was typically a third of that, so a ranking of metals is the calculation's, and may not hold in real contacts. The 25 electron barriers that were calculated at 0.6 eV or less, with 1.5 eV or more for holes, were 0.5 eV too low on average. About a fifth of the library was added after this comparison: most of its magnets, ordered alloys and semimetals, every crystal of over 24 atoms, and those with Pr, Nd or a noble gas. Eleven electron barriers with those metals, seven of them Cr's, were then 0.77 eV off, or 0.43 without Cr on BN, which was 2.2 eV too low. Three more were stopped unfinished.", "properties": {"electron barrier": {"bar": "missed, with an error in a change of substrate of 0.63 eV, against a bar of 0.40 and 1.31 for predicting no change", "least_change_taken_as_resolved": "0.65 eV"}, "hole barrier": {"bar": "missed, with an error in a change of substrate of 0.80 eV, against a bar of 0.40 and 1.71 for predicting no change", "least_change_taken_as_resolved": "0.8 eV"}}, "failed": {"a barrier's change between two metals on one substrate": "an error of 0.44 eV, against a bar of 0.40 and 0.38 for predicting no change", "work of separation": "an error in a change of 1.04 J/m², against a bar of 0.45 and 0.54 for predicting no change"}}, "known_limit": "Against measurements of liquid metals on crystals with a gap, this method's works of separation did worse than predicting no change. They are those of ideal, clean faces, and can be many times the measured ones, above all on diamond, SiC and nitrides.", "warnings": ["Nothing tests how far the two crystals would react in time, or whether this interface could be grown. Other faces, endings or oxygen contents can give very different values."], "caution": "Some of these results are doubtful; see the notes after them.", "substrate": {"formula": "AlN", "space_group": "P6_3mc", "lattice_lengths_A": [3.102, 3.102, 4.972], "face": "(11-20)", "cells_in_the_ending": 1, "outer_planes_before_relaxing": "Al₂N₂, Al₂N₂ at 1.6 Å", "on_the_relaxed_bare_face": "each element's outermost atom lies at a depth of 0.0 Å for N and 0.2 Å for Al", "hse06_gap_eV": 5.64, "r2scan_rvv10_gap_without_spin_orbit_coupling_eV": 4.88, "spin_orbit_coupling_included": false, "bare_ionisation_energy_eV": 6.84, "bare_electron_affinity_eV": 1.2}, "film": {"formula": "Pd3S", "space_group": "Cmcm", "lattice_lengths_A": [7.367, 5.358, 6.299], "face": "(001)", "cells_in_the_ending": 1, "outer_planes_before_relaxing": "Pd, Pd₂S at 1.6 Å", "on_the_relaxed_bare_face": "each element's outermost atom lies at a depth of 0.0 Å for S and 0.5 Å for Pd", "note": "The lattice lengths are the unstrained crystal's, and the bare levels the strained film's.", "bare_work_function_eV": 5.22}, "fit": "4 cells of Pd₃S(001) on 3 of AlN(11-20), with [010] along [1-100], in 80.1 Å² and 208 atoms; the film is strained by +1.2% and +0.3% in the plane and −1.5% along its normal", "values": {"electron_barrier_eV": 3.42, "hole_barrier_eV": 2.23, "work_of_separation_J_per_m2": 1.62, "shortest_distance_across_A": 2.12, "interface_dipole_eV": 0.6}, "standard_errors": {}, "definitions": {"electron_barrier_eV": "The substrate's conduction edge less the Fermi level.", "hole_barrier_eV": "The Fermi level less the substrate's valence edge.", "work_of_separation_J_per_m2": "The energy to part the interface into two relaxed slabs, with the film still strained.", "shortest_distance_across_A": "The shortest distance between an atom of the substrate and one of the film.", "interface_dipole_eV": "How far joining raises the film's levels against the substrate's, from where a common vacuum level puts them."}, "search": ["the learned potential PET-MAD, with D3's dispersion, relaxed 32 placings of 2 pairs of endings, and has a work of separation of 1.72 J/m² for this one, against its own bare slabs", "AlN ends, before relaxing and in one cell of its face, in Al₂N₂, Al₂N₂ at 1.6 Å", "Pd₃S ends, before relaxing and in one cell of its face, in Pd, Pd₂S at 1.6 Å"], "other_endings": ["with Pd₃S ending in Pd₂S, Pd at 1.6 Å, the search's own cells rank 0.47 J/m² behind in the same DFT, and that pair was taken no further"], "bonding": "shortest distance across 2.12 Å (Pd–N, the film's atom first); contacts within 1.17 times their covalent radii and 0.7 Å of both atoms' shortest: Pd–N 6.2 per nm² at 2.12–2.44 Å, Pd–Al 13.7 per nm² at 2.47–3.02 Å, S–Al 1.2 per nm² at 2.48 Å", "structure": {"cell_A": [[0.0, 5.372, 0.0], [-14.915, 0.0, 0.0], [0.0, 0.0, 43.2]], "symbols": "Al Al N N Al Al N N Al Al N N Al Al N N Al Al N N Al Al N N Al Al N N Al Al N N Al Al N N Al Al N N Al Al N N Al Al N N Al Al N N Al Al N N Al Al N N Al Al N N Al Al N N Al Al N N Al Al N N Al Al N N Al Al N N Al Al N N Al Al N N Al Al N N Al Al N N Al Al N N Al Al N N Al Al N N Al Al N N Al Al N N Al Al N N Al Al N N Al Al N N Al Al N N Al Al N N Al Al N N Pd Pd S Pd Pd Pd S Pd Pd Pd S Pd Pd Pd S Pd Pd Pd S Pd Pd Pd S Pd Pd Pd S Pd Pd Pd S Pd Pd Pd S Pd Pd Pd S Pd Pd Pd S Pd Pd Pd S Pd Pd Pd S Pd Pd Pd S Pd Pd Pd S Pd Pd Pd S Pd", "substrate_atoms": 144, "positions_from_the_learned_potential_A": [[-5.07, 0.73, 7.12], [-7.56, 4.64, 7.12], [-6.84, 0.9, 6.95], [-9.32, 4.48, 6.95], [-4.97, 3.57, 8.44], [-7.46, 1.8, 8.44], [-6.87, 3.58, 8.47], [-9.35, 1.79, 8.47], [-4.98, 0.89, 10.05], [-7.47, 4.48, 10.05], [-6.88, 0.91, 10.03], [-9.37, 4.47, 10.03], [-4.98, 3.58, 11.58], [-7.47, 1.79, 11.58], [-6.88, 3.58, 11.58], [-9.36, 1.79, 11.58], [-4.98, 0.9, 13.13], [-7.47, 4.48, 13.13], [-6.88, 0.9, 13.13], [-9.36, 4.48, 13.13], [-4.98, 3.58, 14.68], [-7.47, 1.79, 14.68], [-6.88, 3.58, 14.68], [-9.36, 1.79, 14.68], [-4.98, 0.9, 16.23], [-7.47, 4.48, 16.23], [-6.88, 0.9, 16.23], [-9.36, 4.48, 16.23], [-4.98, 3.58, 17.78], [-7.47, 1.79, 17.78], [-6.88, 3.58, 17.78], [-9.36, 1.79, 17.78], [-4.97, 0.89, 19.34], [-7.46, 4.49, 19.32], [-6.87, 0.9, 19.33], [-9.36, 4.5, 19.31], [-4.98, 3.56, 20.87], [-7.46, 1.81, 20.86], [-6.87, 3.59, 20.85], [-9.35, 1.83, 20.83], [-5.0, 0.86, 22.45], [-7.45, 4.49, 22.39], [-6.88, 0.9, 22.42], [-9.34, 4.58, 22.33], [-5.04, 3.53, 23.96], [-7.51, 1.78, 23.96], [-6.91, 3.54, 23.9], [-9.36, 1.92, 23.82], [-0.1, 0.73, 7.12], [-2.59, 4.64, 7.12], [-1.86, 0.9, 6.95], [-4.35, 4.48, 6.95], [-14.91, 3.57, 8.44], [-2.48, 1.8, 8.44], [-1.89, 3.58, 8.47], [-4.38, 1.79, 8.47], [-0.01, 0.89, 10.05], [-2.49, 4.48, 10.05], [-1.91, 0.91, 10.03], [-4.39, 4.47, 10.03], [-0.01, 3.58, 11.58], [-2.49, 1.79, 11.58], [-1.9, 3.58, 11.58], [-4.39, 1.79, 11.58], [-0.01, 0.9, 13.13], [-2.49, 4.48, 13.13], [-1.91, 0.9, 13.13], [-4.39, 4.48, 13.13], [-0.01, 3.58, 14.68], [-2.49, 1.79, 14.68], [-1.91, 3.58, 14.68], [-4.39, 1.79, 14.68], [-0.01, 0.9, 16.23], [-2.49, 4.48, 16.23], [-1.91, 0.9, 16.23], [-4.39, 4.48, 16.23], [-0.01, 3.58, 17.78], [-2.49, 1.79, 17.78], [-1.91, 3.58, 17.78], [-4.39, 1.79, 17.78], [-0.02, 0.89, 19.34], [-2.49, 4.47, 19.34], [-1.91, 0.89, 19.35], [-4.38, 4.47, 19.33], [-0.01, 3.57, 20.9], [-2.48, 1.77, 20.92], [-1.9, 3.56, 20.89], [-4.38, 1.76, 20.9], [-0.01, 0.87, 22.5], [-2.51, 4.44, 22.45], [-1.9, 0.84, 22.51], [-4.4, 4.44, 22.43], [-0.03, 3.51, 24.0], [-2.6, 1.75, 24.01], [-1.87, 3.43, 23.87], [-4.45, 1.75, 24.01], [-10.05, 0.73, 7.12], [-12.53, 4.64, 7.12], [-11.81, 0.9, 6.95], [-14.29, 4.48, 6.95], [-9.94, 3.57, 8.44], [-12.43, 1.8, 8.44], [-11.84, 3.58, 8.47], [-14.32, 1.79, 8.47], [-9.95, 0.89, 10.05], [-12.44, 4.48, 10.05], [-11.85, 0.91, 10.03], [-14.34, 4.47, 10.03], [-9.95, 3.58, 11.58], [-12.44, 1.79, 11.58], [-11.85, 3.58, 11.58], [-14.33, 1.79, 11.58], [-9.95, 0.9, 13.13], [-12.44, 4.48, 13.13], [-11.85, 0.9, 13.13], [-14.34, 4.48, 13.13], [-9.95, 3.58, 14.68], [-12.44, 1.79, 14.68], [-11.85, 3.58, 14.68], [-14.34, 1.79, 14.68], [-9.95, 0.9, 16.23], [-12.44, 4.48, 16.23], [-11.85, 0.9, 16.23], [-14.34, 4.48, 16.23], [-9.95, 3.58, 17.78], [-12.44, 1.79, 17.78], [-11.85, 3.58, 17.78], [-14.34, 1.79, 17.78], [-9.96, 0.9, 19.31], [-12.45, 4.49, 19.33], [-11.86, 0.9, 19.33], [-14.34, 4.47, 19.35], [-9.96, 3.61, 20.83], [-12.46, 1.81, 20.85], [-11.86, 3.6, 20.89], [-14.35, 1.77, 20.92], [-9.95, 0.96, 22.36], [-12.42, 4.52, 22.45], [-11.82, 0.92, 22.39], [-14.32, 4.46, 22.48], [-9.86, 3.7, 23.84], [-12.39, 1.94, 23.83], [-11.72, 3.67, 24.02], [-14.2, 1.79, 23.99], [-11.15, 0.71, 35.95], [-8.27, 0.71, 35.95], [-9.7, 4.3, 36.25], [-13.43, 0.0, 34.59], [-8.25, 4.61, 33.05], [-11.16, 4.61, 33.04], [-9.71, 1.03, 33.01], [-13.43, 0.06, 31.49], [-11.11, 0.77, 30.01], [-8.25, 0.82, 30.08], [-9.64, 4.32, 29.8], [-13.61, 5.28, 28.5], [-7.94, 4.72, 25.38], [-11.08, 4.68, 27.23], [-9.26, 0.66, 26.78], [-13.16, 5.15, 25.18], [-7.42, 3.4, 35.95], [-4.54, 3.4, 35.95], [-5.97, 1.61, 36.25], [-9.7, 2.69, 34.59], [-4.52, 1.93, 33.05], [-7.43, 1.92, 33.04], [-5.98, 3.72, 33.01], [-9.7, 2.74, 31.49], [-7.39, 3.53, 29.98], [-4.46, 3.58, 29.84], [-5.93, 1.79, 30.02], [-9.47, 2.55, 28.3], [-4.51, 2.44, 27.26], [-7.3, 2.0, 26.65], [-6.04, 4.0, 26.82], [-10.56, 2.06, 25.57], [-3.69, 0.71, 35.95], [-0.81, 0.71, 35.95], [-2.25, 4.3, 36.25], [-5.98, 0.0, 34.59], [-0.79, 4.61, 33.05], [-3.7, 4.61, 33.04], [-2.25, 1.03, 33.01], [-5.97, 0.06, 31.49], [-3.68, 0.88, 30.24], [-0.88, 0.8, 29.96], [-2.22, 4.3, 29.73], [-6.01, 0.2, 28.43], [-0.56, 4.5, 26.51], [-3.26, 5.36, 27.75], [-1.86, 1.08, 26.23], [-5.2, 0.34, 25.51], [-14.88, 3.4, 35.95], [-11.99, 3.4, 35.95], [-13.43, 1.61, 36.25], [-2.25, 2.69, 34.59], [-11.98, 1.93, 33.05], [-14.89, 1.92, 33.04], [-13.44, 3.72, 33.01], [-2.25, 2.74, 31.49], [-14.91, 3.46, 30.08], [-11.94, 3.49, 30.02], [-13.43, 1.71, 29.93], [-1.93, 2.66, 28.07], [-12.07, 1.93, 27.64], [-14.59, 1.85, 26.38], [-13.24, 3.71, 26.94], [-3.02, 4.06, 25.52]], "relaxed_positions_A": [[-5.07, 0.73, 7.12], [-7.56, 4.64, 7.12], [-6.84, 0.9, 6.95], [-9.32, 4.48, 6.95], [-4.97, 3.57, 8.44], [-7.46, 1.8, 8.44], [-6.87, 3.58, 8.47], [-9.35, 1.79, 8.47], [-4.98, 0.89, 10.05], [-7.47, 4.48, 10.05], [-6.88, 0.91, 10.03], [-9.37, 4.47, 10.03], [-4.98, 3.58, 11.58], [-7.47, 1.79, 11.58], [-6.88, 3.58, 11.58], [-9.36, 1.79, 11.58], [-4.98, 0.9, 13.13], [-7.47, 4.48, 13.13], [-6.88, 0.9, 13.13], [-9.36, 4.48, 13.13], [-4.98, 3.58, 14.68], [-7.47, 1.79, 14.68], [-6.88, 3.58, 14.68], [-9.36, 1.79, 14.68], [-4.98, 0.9, 16.23], [-7.47, 4.48, 16.23], [-6.88, 0.9, 16.23], [-9.36, 4.48, 16.23], [-4.98, 3.58, 17.78], [-7.47, 1.79, 17.78], [-6.88, 3.58, 17.78], [-9.36, 1.79, 17.78], [-4.97, 0.89, 19.34], [-7.46, 4.48, 19.33], [-6.87, 0.9, 19.33], [-9.36, 4.5, 19.31], [-4.97, 3.56, 20.88], [-7.46, 1.81, 20.88], [-6.87, 3.59, 20.87], [-9.35, 1.84, 20.84], [-5.0, 0.86, 22.47], [-7.44, 4.5, 22.41], [-6.88, 0.91, 22.44], [-9.33, 4.58, 22.34], [-5.03, 3.53, 24.0], [-7.5, 1.79, 24.01], [-6.91, 3.56, 23.93], [-9.35, 1.93, 23.84], [-0.1, 0.73, 7.12], [-2.59, 4.64, 7.12], [-1.86, 0.9, 6.95], [-4.35, 4.48, 6.95], [-14.91, 3.57, 8.44], [-2.48, 1.8, 8.44], [-1.89, 3.58, 8.47], [-4.38, 1.79, 8.47], [-0.01, 0.89, 10.05], [-2.49, 4.48, 10.05], [-1.91, 0.91, 10.03], [-4.39, 4.47, 10.03], [-0.01, 3.58, 11.58], [-2.49, 1.79, 11.58], [-1.9, 3.58, 11.58], [-4.39, 1.79, 11.58], [-0.01, 0.9, 13.13], [-2.49, 4.48, 13.13], [-1.91, 0.9, 13.13], [-4.39, 4.48, 13.13], [-0.01, 3.58, 14.68], [-2.49, 1.79, 14.68], [-1.91, 3.58, 14.68], [-4.39, 1.79, 14.68], [-0.01, 0.9, 16.23], [-2.49, 4.48, 16.23], [-1.91, 0.9, 16.23], [-4.39, 4.48, 16.23], [-0.01, 3.58, 17.78], [-2.49, 1.79, 17.78], [-1.91, 3.58, 17.78], [-4.39, 1.79, 17.78], [-0.02, 0.89, 19.35], [-2.49, 4.46, 19.34], [-1.91, 0.89, 19.35], [-4.39, 4.46, 19.34], [-0.01, 3.57, 20.92], [-2.48, 1.77, 20.93], [-1.91, 3.57, 20.9], [-4.38, 1.76, 20.91], [-0.0, 0.87, 22.51], [-2.51, 4.43, 22.47], [-1.9, 0.84, 22.52], [-4.41, 4.44, 22.45], [-0.03, 3.5, 24.04], [-2.59, 1.75, 24.04], [-1.88, 3.44, 23.9], [-4.44, 1.74, 24.02], [-10.05, 0.73, 7.12], [-12.53, 4.64, 7.12], [-11.81, 0.9, 6.95], [-14.29, 4.48, 6.95], [-9.94, 3.57, 8.44], [-12.43, 1.8, 8.44], [-11.84, 3.58, 8.47], [-14.32, 1.79, 8.47], [-9.95, 0.89, 10.05], [-12.44, 4.48, 10.05], [-11.85, 0.91, 10.03], [-14.34, 4.47, 10.03], [-9.95, 3.58, 11.58], [-12.44, 1.79, 11.58], [-11.85, 3.58, 11.58], [-14.33, 1.79, 11.58], [-9.95, 0.9, 13.13], [-12.44, 4.48, 13.13], [-11.85, 0.9, 13.13], [-14.34, 4.48, 13.13], [-9.95, 3.58, 14.68], [-12.44, 1.79, 14.68], [-11.85, 3.58, 14.68], [-14.34, 1.79, 14.68], [-9.95, 0.9, 16.23], [-12.44, 4.48, 16.23], [-11.85, 0.9, 16.23], [-14.34, 4.48, 16.23], [-9.95, 3.58, 17.78], [-12.44, 1.79, 17.78], [-11.85, 3.58, 17.78], [-14.34, 1.79, 17.78], [-9.95, 0.91, 19.32], [-12.45, 4.48, 19.34], [-11.85, 0.9, 19.33], [-14.34, 4.47, 19.35], [-9.96, 3.61, 20.85], [-12.46, 1.8, 20.86], [-11.86, 3.6, 20.9], [-14.35, 1.77, 20.92], [-9.94, 0.96, 22.38], [-12.41, 4.51, 22.48], [-11.82, 0.92, 22.39], [-14.32, 4.45, 22.5], [-9.83, 3.73, 23.87], [-12.38, 1.93, 23.84], [-11.71, 3.66, 24.03], [-14.19, 1.79, 23.98], [-11.13, 0.65, 36.05], [-8.25, 0.65, 36.05], [-9.69, 4.24, 36.35], [-13.42, -0.06, 34.69], [-8.23, 4.55, 33.15], [-11.14, 4.55, 33.14], [-9.69, 0.97, 33.11], [-13.42, -0.0, 31.59], [-11.1, 0.78, 30.04], [-8.23, 0.85, 30.11], [-9.65, 4.31, 29.93], [-13.5, 5.32, 28.57], [-7.97, 4.76, 25.44], [-11.04, 4.72, 27.19], [-9.26, 0.77, 26.82], [-13.25, 5.32, 25.26], [-7.4, 3.34, 36.05], [-4.52, 3.34, 36.05], [-5.96, 1.55, 36.35], [-9.69, 2.63, 34.69], [-4.5, 1.87, 33.15], [-7.41, 1.86, 33.14], [-5.96, 3.66, 33.11], [-9.69, 2.68, 31.59], [-7.4, 3.58, 30.01], [-4.47, 3.58, 29.87], [-5.99, 1.79, 30.14], [-9.48, 2.59, 28.37], [-4.49, 2.46, 27.28], [-7.28, 2.06, 26.69], [-6.0, 4.04, 26.9], [-10.56, 2.11, 25.59], [-3.67, 0.65, 36.05], [-0.79, 0.65, 36.05], [-2.23, 4.24, 36.35], [-5.96, -0.06, 34.69], [-0.77, 4.55, 33.15], [-3.69, 4.55, 33.14], [-2.23, 0.97, 33.11], [-5.96, -0.0, 31.59], [-3.71, 0.91, 30.26], [-0.87, 0.81, 30.01], [-2.25, 4.31, 29.91], [-6.0, 0.22, 28.5], [-0.57, 4.55, 26.65], [-3.26, 5.39, 27.8], [-1.89, 1.15, 26.34], [-5.23, 0.34, 25.5], [-14.86, 3.34, 36.05], [-11.98, 3.34, 36.05], [-13.42, 1.55, 36.35], [-2.23, 2.63, 34.69], [-11.96, 1.87, 33.15], [-14.87, 1.86, 33.14], [-13.42, 3.66, 33.11], [-2.23, 2.68, 31.59], [-14.91, 3.49, 30.07], [-11.92, 3.5, 30.07], [-13.45, 1.69, 30.08], [-1.95, 2.72, 28.19], [-12.05, 2.02, 27.67], [-14.62, 1.87, 26.61], [-13.26, 3.77, 26.95], [-3.0, 4.1, 25.57]], "largest_force_eV_per_A": 0.037}, "notes_on_the_results": {"warnings": ["The joined cell has rearranged, moving an atom of Pd in Pd₃S by 1.6 Å, and another search could end elsewhere.", "Alone, the slab of Pd₃S has rearranged, moving an atom of Pd by 2.0 Å. Its bare levels are that slab's, and the work is measured against it.", "The joined cell is the search's own, and wasn't started again from the lower bare film, so it may not be the lowest. A lower one would have a higher work, and could have another line-up and dipole.", "The comparison with measurements had each search's own bare slabs and joined cell, so it doesn't test a work that is found this way."]}, "run_times": ["structure search with the learned potential PET-MAD and D3 (208 atoms): 666 s on 16 vCPUs (AMD EPYC).", "r²SCAN+rVV10 potentials and edges of a bulk crystal in our DFT code (4 atoms): 4 s on 16 vCPUs (AMD EPYC).", "HSE06 band edges of a bulk crystal in our DFT code (4 atoms): 8 s on 16 vCPUs (Intel Xeon).", "r²SCAN+rVV10 relaxation of a slab in our DFT code, 5 runs (64 to 208 atoms): 101 to 1,357 s each on 16 vCPUs (AMD EPYC).", "r²SCAN+rVV10 single point of a slab in our DFT code, 5 runs (64 to 208 atoms): 51 to 1,103 s each on 16 vCPUs (AMD EPYC, Intel Xeon).", "r²SCAN+rVV10 relaxation of the film that starts from the table's slab in our DFT code (64 atoms): 102 s on 16 vCPUs (Intel Xeon).", "r²SCAN+rVV10 single point of the film that starts from the table's slab in our DFT code (64 atoms): 62 s on 16 vCPUs (Intel Xeon).", "HSE06 band edges of AlN, at listed points and over the zone, in our DFT code (4 atoms): 10 s on 16 vCPUs (AMD EPYC)."]}